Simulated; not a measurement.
{"material": "R3c Ag₃AsSe₃(11-20) on P4₂/mnm GeO₂(110)", "family": "junctions of semiconductors and insulators", "design": {"substrate": "GeO2", "film": "Ag3AsSe3", "fit": 1}, "method": "One abrupt interface between two stoichiometric slabs in vacuum, at 0 K, with the film strained to the substrate. Indices are on the axes of each space group's standard setting. Each crystal was relaxed beforehand in r²SCAN+rVV10 in VASP. The learned potential PET-MAD ranked its faces and endings, and with D3 chose the arrangement, and but for magnetic metals and some other magnets set the film's thinning and inner displacements and each slab's far face, which DFT holds as they are. r²SCAN+rVV10 in our DFT code (PAW, 480 eV, dipole correction) relaxed up to 6 Å on each side of the interface, and the same atoms of each slab alone, for up to three pairs of endings. The values are those of the pair with the highest work of separation less the cost of its two cuts, which is the potential's less what the bare slabs gain in DFT. Band edges are those of the unstrained bulk crystals in HSE06, plus any spin–orbit shift from r²SCAN in VASP, lined up by the atoms' potentials in each slab's middle, and followed to the interface along any field there.", "check_against_measurements": {"summary": "The valence offsets were compared with published measurements on 103 pairs, whatever face was measured, and the conduction offsets on 40, many of them derived from measured gaps. They were 0.91 and 0.93 eV off (root mean square). Half of the valence offsets were within 0.38 eV, but 19 missed by over 1 eV, and the worst by 3.9 eV. Sorted afterwards, those with a face that is said to be made neutral by a partly filled plane, or with a warning of a field, did no better than predicting no change, and those with a gap of over 6 eV were about 1.2 eV off. The work and the dipole are unchecked. About a fifth of the library was added after this comparison: most of its magnets, ordered alloys and semimetals, every crystal of over 24 atoms, and those with Pr, Nd or a noble gas.", "properties": {"valence offset": {"bar": "missed, with a mean error in a change of 0.92 eV, against a bar of 0.35 and 1.76 for predicting no change", "least_change_taken_as_resolved": "0.95 eV"}, "conduction offset": {"bar": "missed, with a mean error in a change of 0.70 eV, against a bar of 0.35 and 1.42 for predicting no change", "least_change_taken_as_resolved": "0.95 eV"}}}, "warnings": ["Nothing tests how far the two crystals would react in time, or whether this interface could be grown. Other faces, endings or oxygen contents can give very different values."], "caution": "Some of these results are doubtful; see the notes after them.", "substrate": {"formula": "GeO2", "space_group": "P4_2/mnm", "lattice_lengths_A": [4.4, 4.4, 2.875], "face": "(110)", "cells_in_the_ending": 1, "outer_planes_before_relaxing": "O, Ge₂O₂ at 1.2 Å, O at 2.4 Å", "on_the_relaxed_bare_face": "each element's outermost atom lies at a depth of 0.0 Å for O and 1.1 Å for Ge", "hse06_gap_eV": 3.75, "r2scan_rvv10_gap_without_spin_orbit_coupling_eV": 2.51, "spin_orbit_coupling_included": true, "bare_ionisation_energy_eV": 9.42, "bare_electron_affinity_eV": 5.67}, "film": {"formula": "Ag3AsSe3", "space_group": "R3c", "lattice_lengths_A": [11.353, 11.353, 8.671], "face": "(11-20)", "cells_in_the_ending": 1, "outer_planes_before_relaxing": "Ag, AgSe₂ at 0.6 Å, Ag at 1.3 Å, As₂Se at 2.4 Å", "on_the_relaxed_bare_face": "each element's outermost atom lies at a depth of 0.0 Å for Se, 0.7 Å for Ag and 1.9 Å for As", "note": "The lattice lengths are the unstrained crystal's, and the bare levels the strained film's.", "hse06_gap_eV": 1.35, "r2scan_rvv10_gap_without_spin_orbit_coupling_eV": 0.9, "spin_orbit_coupling_included": true, "bare_ionisation_energy_eV": 5.15, "bare_electron_affinity_eV": 3.8}, "fit": "1 cell of Ag₃AsSe₃(11-20) on 3 of GeO₂(110), with [1-10-1] along [1-11], in 53.7 Å² and 164 atoms; the film is strained by −1.1% and −4.5% in the plane and +3.1% along its normal", "values": {"valence_offset_eV": 3.38, "conduction_offset_eV": 0.97, "work_of_separation_J_per_m2": 0.55, "shortest_distance_across_A": 2.21, "interface_dipole_eV": -0.9, "alignment": "staggered (type II), with the lower conduction edge in GeO₂ and the higher valence edge in Ag₃AsSe₃"}, "standard_errors": {"valence_offset_eV": 0.2, "conduction_offset_eV": 0.2, "interface_dipole_eV": 0.2}, "definitions": {"valence_offset_eV": "The film's valence edge less the substrate's.", "conduction_offset_eV": "The film's conduction edge less the substrate's.", "work_of_separation_J_per_m2": "The energy to part the interface into two relaxed slabs, with the film still strained.", "shortest_distance_across_A": "The shortest distance between an atom of the substrate and one of the film.", "interface_dipole_eV": "How far joining raises the film's levels against the substrate's, from where a common vacuum level puts them.", "standard_errors": "Rough allowances for tied endings, a field in a slab, charge in r²SCAN's bands or a semimetal's gap on the k-mesh. They aren't statistical, and leave out the method's own error."}, "search": ["the learned potential PET-MAD, with D3's dispersion, relaxed 32 placings, and has a work of separation of 0.53 J/m² for this one", "GeO₂ ends, before relaxing and in one cell of its face, in O, Ge₂O₂ at 1.2 Å, O at 2.4 Å", "Ag₃AsSe₃ ends, before relaxing and in one cell of its face, in Ag, AgSe₂ at 0.6 Å, Ag at 1.3 Å, As₂Se at 2.4 Å"], "other_endings": [], "bonding": "shortest distance across 2.21 Å (Ag–O, the film's atom first); contacts within 1.17 times their covalent radii and 0.7 Å of both atoms' shortest: Ag–O 3.7 per nm² at 2.21–2.43 Å, Se–Ge 1.9 per nm² at 2.65 Å", "structure": {"cell_A": [[2.875, 6.222, 0.0], [-5.751, 6.222, 0.0], [0.0, 0.0, 56.0]], "symbols": "O Ge Ge O O O O Ge Ge O O O O Ge Ge O O O O Ge Ge O O O O Ge Ge O O O O Ge Ge O O O O Ge Ge O O O O Ge Ge O O O O Ge Ge O O O O Ge Ge O O O O Ge Ge O O O O Ge Ge O O O O Ge Ge O O O O Ge Ge O O O O Ge Ge O O O O Ge Ge O O O O Ge Ge O O O O Ge Ge O O O Ag Ag Se Se Ag Se As As Se Ag Se Se Ag Ag Ag Ag Se Se Ag Se As As Se Ag Se Se Ag Ag Ag Ag Se Se Ag Se As As Se Ag Se Se Ag Ag Ag Ag Se Se Ag Se As As Se Ag Se Se Ag Ag", "substrate_atoms": 108, "positions_from_the_learned_potential_A": [[-2.88, 6.22, 6.94], [-2.88, 9.33, 8.32], [-1.44, 6.22, 8.01], [-1.44, 8.18, 8.04], [-1.44, 10.48, 8.03], [-2.87, 6.22, 9.38], [-2.88, 9.33, 10.12], [-2.88, 6.22, 11.25], [-1.44, 9.33, 11.36], [-4.31, 5.0, 11.31], [-1.44, 7.44, 11.31], [-2.88, 9.33, 12.52], [-2.88, 6.22, 13.21], [-2.88, 9.33, 14.42], [-1.44, 6.22, 14.42], [-1.44, 8.12, 14.42], [-1.44, 10.54, 14.42], [-2.88, 6.22, 15.63], [-2.88, 9.33, 16.32], [-2.88, 6.22, 17.53], [-1.44, 9.33, 17.53], [-4.31, 5.01, 17.53], [-1.44, 7.43, 17.53], [-2.88, 9.33, 18.74], [-2.88, 6.22, 19.43], [-2.88, 9.34, 20.65], [-1.44, 6.22, 20.57], [-1.44, 8.11, 20.66], [-1.44, 10.56, 20.65], [-2.87, 6.21, 21.83], [-2.87, 9.35, 22.58], [-2.88, 6.23, 23.61], [-1.44, 9.34, 23.88], [-4.31, 5.08, 23.94], [-1.45, 7.38, 23.9], [-2.87, 9.35, 25.02], [2.87, 6.22, 6.94], [-0.0, 3.11, 8.32], [-4.32, 6.22, 8.01], [-4.31, 8.18, 8.04], [1.44, 4.26, 8.03], [-2.87, 12.44, 9.38], [-0.0, 3.11, 10.12], [-2.88, 12.44, 11.25], [-4.31, 9.33, 11.36], [1.44, 5.0, 11.31], [-4.31, 7.44, 11.31], [0.0, 3.11, 12.52], [0.0, 0.0, 13.21], [0.0, 3.11, 14.42], [-4.31, 6.22, 14.42], [-4.31, 8.12, 14.42], [1.44, 4.32, 14.42], [0.0, 0.0, 15.63], [0.0, 3.11, 16.32], [0.0, 0.0, 17.53], [1.44, 3.11, 17.53], [1.44, 5.01, 17.53], [-4.31, 7.43, 17.53], [0.0, 3.11, 18.74], [0.0, 0.0, 19.43], [-0.0, 3.11, 20.65], [-4.32, 6.22, 20.58], [-4.31, 8.11, 20.68], [1.44, 4.33, 20.66], [-2.87, 12.43, 21.84], [0.0, 3.13, 22.59], [0.0, 0.02, 23.64], [-4.3, 9.35, 23.89], [1.43, 5.08, 23.95], [-4.31, 7.4, 23.9], [-0.0, 3.12, 25.01], [-0.0, 6.22, 6.94], [-0.0, 9.33, 8.32], [1.44, 6.22, 8.01], [-1.44, 1.96, 8.04], [-1.44, 4.26, 8.03], [0.0, 6.22, 9.38], [-0.0, 9.33, 10.12], [-0.0, 6.22, 11.25], [-1.44, 3.11, 11.36], [-1.44, 5.0, 11.31], [1.44, 7.44, 11.31], [-2.88, 3.11, 12.52], [0.0, 6.22, 13.21], [-2.88, 3.11, 14.42], [1.44, 6.22, 14.42], [-1.44, 1.9, 14.42], [-1.44, 4.32, 14.42], [0.0, 6.22, 15.63], [-2.88, 3.11, 16.32], [0.0, 6.22, 17.53], [-1.44, 3.11, 17.53], [-1.44, 5.01, 17.53], [1.44, 7.43, 17.53], [-2.88, 3.11, 18.74], [0.0, 6.22, 19.43], [-2.88, 3.11, 20.65], [1.44, 6.22, 20.58], [-1.43, 1.89, 20.67], [-1.43, 4.33, 20.65], [-0.0, 6.22, 21.83], [-2.88, 3.14, 22.55], [-0.0, 6.24, 23.6], [-1.45, 3.12, 23.86], [-1.44, 5.07, 23.94], [1.44, 7.4, 23.87], [0.0, 9.29, 24.96], [-3.51, 6.73, 48.38], [-0.27, 1.6, 47.97], [-1.04, 5.81, 48.43], [-4.15, 9.13, 49.06], [-1.71, 3.77, 46.99], [-1.67, 10.83, 47.09], [-1.2, 7.31, 46.58], [1.67, 4.25, 47.06], [1.14, 7.65, 45.95], [-4.51, 6.66, 45.52], [-1.58, 5.68, 44.8], [-3.97, 9.12, 44.96], [-1.24, 10.12, 44.52], [-0.54, 3.13, 43.83], [0.66, 6.01, 43.39], [-2.2, 7.26, 42.93], [-5.47, 6.2, 42.79], [0.03, 8.99, 42.57], [-3.19, 10.05, 42.09], [-0.34, 4.86, 41.01], [0.16, 1.37, 40.79], [-2.71, 4.49, 40.85], [-3.22, 7.98, 40.64], [-0.31, 6.94, 39.58], [-2.84, 12.09, 39.08], [-2.61, 3.09, 38.86], [0.69, 4.15, 38.72], [-2.22, 9.1, 38.26], [-3.65, 6.01, 37.53], [-0.76, 1.04, 37.07], [-1.16, 6.2, 36.93], [-4.29, 8.99, 36.71], [-1.75, 3.83, 36.23], [-1.78, 11.08, 35.16], [-1.28, 7.6, 34.94], [1.6, 4.49, 35.0], [1.09, 7.98, 34.78], [-4.62, 6.94, 33.72], [-1.4, 5.87, 33.22], [-4.04, 9.31, 33.0], [-3.63, 4.15, 32.87], [-0.78, 2.88, 32.4], [0.74, 6.01, 31.77], [-2.45, 7.29, 31.25], [-5.43, 6.14, 31.01], [0.02, 8.89, 30.94], [-3.02, 9.97, 30.19], [-0.22, 5.05, 29.32], [0.17, 1.44, 29.01], [-2.6, 4.74, 29.63], [-3.16, 7.88, 28.68], [-0.01, 7.44, 28.17], [2.36, 6.43, 27.11], [-2.93, 3.77, 27.5], [-0.08, 3.87, 27.07], [-2.79, 10.15, 27.31]], "relaxed_positions_A": [[-2.88, 6.22, 6.94], [-2.88, 9.33, 8.32], [-1.44, 6.22, 8.01], [-1.44, 8.18, 8.04], [-1.44, 10.48, 8.03], [-2.87, 6.22, 9.38], [-2.88, 9.33, 10.12], [-2.88, 6.22, 11.25], [-1.44, 9.33, 11.36], [-4.31, 5.0, 11.31], [-1.44, 7.44, 11.31], [-2.88, 9.33, 12.52], [-2.88, 6.22, 13.21], [-2.88, 9.33, 14.42], [-1.44, 6.22, 14.42], [-1.44, 8.12, 14.42], [-1.44, 10.54, 14.42], [-2.88, 6.22, 15.63], [-2.88, 9.33, 16.32], [-2.88, 6.22, 17.53], [-1.44, 9.33, 17.53], [-4.31, 5.01, 17.53], [-1.44, 7.43, 17.53], [-2.88, 9.33, 18.74], [-2.88, 6.22, 19.43], [-2.87, 9.33, 20.67], [-1.44, 6.22, 20.56], [-1.44, 8.11, 20.64], [-1.44, 10.55, 20.63], [-2.86, 6.21, 21.82], [-2.87, 9.35, 22.55], [-2.87, 6.22, 23.61], [-1.43, 9.35, 23.86], [-4.27, 5.07, 23.91], [-1.45, 7.38, 23.88], [-2.87, 9.37, 24.97], [2.87, 6.22, 6.94], [-0.0, 3.11, 8.32], [-4.32, 6.22, 8.01], [-4.31, 8.18, 8.04], [1.44, 4.26, 8.03], [-2.87, 12.44, 9.38], [-0.0, 3.11, 10.12], [-2.88, 12.44, 11.25], [-4.31, 9.33, 11.36], [1.44, 5.0, 11.31], [-4.31, 7.44, 11.31], [0.0, 3.11, 12.52], [0.0, 0.0, 13.21], [0.0, 3.11, 14.42], [-4.31, 6.22, 14.42], [-4.31, 8.12, 14.42], [1.44, 4.32, 14.42], [0.0, 0.0, 15.63], [0.0, 3.11, 16.32], [0.0, 0.0, 17.53], [1.44, 3.11, 17.53], [1.44, 5.01, 17.53], [-4.31, 7.43, 17.53], [0.0, 3.11, 18.74], [0.0, 0.0, 19.43], [0.0, 3.11, 20.68], [-4.34, 6.22, 20.64], [-4.31, 8.11, 20.65], [1.44, 4.33, 20.64], [-2.87, 12.42, 21.9], [0.0, 3.13, 22.56], [0.0, 0.04, 23.9], [-4.3, 9.34, 23.86], [1.39, 5.06, 23.89], [-4.26, 7.42, 23.85], [0.0, 3.07, 24.98], [-0.0, 6.22, 6.94], [-0.0, 9.33, 8.32], [1.44, 6.22, 8.01], [-1.44, 1.96, 8.04], [-1.44, 4.26, 8.03], [0.0, 6.22, 9.38], [-0.0, 9.33, 10.12], [-0.0, 6.22, 11.25], [-1.44, 3.11, 11.36], [-1.44, 5.0, 11.31], [1.44, 7.44, 11.31], [-2.88, 3.11, 12.52], [0.0, 6.22, 13.21], [-2.88, 3.11, 14.42], [1.44, 6.22, 14.42], [-1.44, 1.9, 14.42], [-1.44, 4.32, 14.42], [0.0, 6.22, 15.63], [-2.88, 3.11, 16.32], [0.0, 6.22, 17.53], [-1.44, 3.11, 17.53], [-1.44, 5.01, 17.53], [1.44, 7.43, 17.53], [-2.88, 3.11, 18.74], [0.0, 6.22, 19.43], [-2.88, 3.11, 20.66], [1.46, 6.22, 20.64], [-1.43, 1.89, 20.65], [-1.44, 4.32, 20.62], [-0.02, 6.21, 21.8], [-2.89, 3.15, 22.53], [-0.01, 6.23, 23.59], [-1.45, 3.1, 23.85], [-1.43, 5.05, 23.91], [1.39, 7.42, 23.74], [0.0, 9.25, 24.94], [-3.52, 6.98, 48.15], [-0.28, 1.86, 47.74], [-1.06, 6.06, 48.21], [-4.16, 9.39, 48.83], [-1.72, 4.03, 46.77], [-1.68, 11.08, 46.86], [-1.21, 7.56, 46.36], [1.65, 4.5, 46.83], [1.12, 7.91, 45.72], [-4.52, 6.92, 45.3], [-1.59, 5.94, 44.57], [-3.98, 9.38, 44.73], [-1.25, 10.38, 44.29], [-0.56, 3.39, 43.6], [0.65, 6.27, 43.16], [-2.21, 7.51, 42.7], [-5.48, 6.46, 42.56], [0.01, 9.24, 42.34], [-3.2, 10.31, 41.86], [-0.35, 5.11, 40.78], [0.15, 1.63, 40.56], [-2.73, 4.74, 40.62], [-3.23, 8.23, 40.41], [-0.32, 7.2, 39.35], [-2.85, 12.35, 38.85], [-2.62, 3.35, 38.63], [0.68, 4.41, 38.49], [-2.23, 9.35, 38.03], [-3.66, 6.27, 37.3], [-0.78, 1.29, 36.85], [-1.17, 6.46, 36.71], [-4.3, 9.24, 36.48], [-1.76, 4.08, 36.01], [-1.79, 11.33, 34.93], [-1.29, 7.85, 34.71], [1.59, 4.74, 34.77], [1.08, 8.23, 34.55], [-4.64, 7.2, 33.49], [-1.41, 6.13, 32.99], [-4.06, 9.57, 32.77], [-3.64, 4.41, 32.64], [-0.8, 3.13, 32.18], [0.74, 6.38, 31.56], [-2.94, 7.19, 31.14], [-5.51, 6.38, 30.51], [0.01, 9.18, 30.69], [-2.75, 9.98, 30.15], [-0.11, 5.32, 29.14], [0.2, 1.6, 28.42], [-2.48, 5.0, 29.39], [-3.15, 8.03, 28.35], [-0.04, 7.69, 27.99], [2.35, 6.36, 26.49], [-2.8, 4.0, 27.28], [0.23, 4.06, 26.95], [-2.59, 10.27, 27.21]], "largest_force_eV_per_A": 0.117}, "notes_on_the_results": {"warnings": ["In r²SCAN's narrower gaps the two crystals' bands overlap, so charge that passes between them may make the offsets too small.", "The joined cell has rearranged, moving an atom of Ag in Ag₃AsSe₃ by 1.3 Å, and another search could end elsewhere.", "In the joined cell, through much of the slab of Ag₃AsSe₃, some distances between neighbours have changed by about 0.6 Å beyond any strain, so it may no longer have the structure that is named."]}, "run_times": ["structure search with the learned potential PET-MAD and D3 (164 atoms): 640 s on 16 vCPUs (AMD EPYC).", "r²SCAN+rVV10 potentials and edges of a bulk crystal in our DFT code, 2 runs (6 to 14 atoms): 4 to 8 s each on 16 vCPUs (AMD EPYC).", "HSE06 band edges of a bulk crystal in our DFT code, 2 runs (6 to 14 atoms): 5 to 40 s each on 16 vCPUs (AMD EPYC).", "r²SCAN+rVV10 relaxation of a slab in our DFT code, 3 runs (56 to 164 atoms): 65 to 1,768 s each on 16 vCPUs (AMD EPYC).", "r²SCAN+rVV10 single point of a slab in our DFT code, 3 runs (56 to 164 atoms): 89 to 442 s each on 16 vCPUs (AMD EPYC, Intel Xeon)."]}